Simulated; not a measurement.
{"material": "P6₃/mmc Dy(0001) on Cc Ga₂S₃(010)", "family": "metals on semiconductors and insulators", "design": {"substrate": "Ga2S3", "film": "Dy", "fit": 1}, "method": "Our DFT code. r²SCAN+rVV10 with PAW at 480 eV and a dipole correction, on two stoichiometric slabs that meet at one interface, in vacuum. A metal's slab is about 12 Å thick, and another's about 18 to 22 Å, or less in the densest crystals. The learned potential PET-MAD, with D3, thins the strained film, relaxes each slab's far face, and searches the placings of a few stored endings. It moves a magnetic metal, and some other magnets, only as a whole, and those thin as a usual metal does. For up to three pairs of endings, DFT then relaxes up to 6 Å on each side of the interface, with the rest of the film rigid, and the same atoms of each slab alone. The values are those of the pair with the highest work of separation less the cost of its two cuts, which is the potential's less what the bare slabs gain in DFT. Band edges are the unstrained bulk crystals' in HSE06, plus spin–orbit shifts from r²SCAN in VASP where an element is as heavy as Cu (in a magnet, only with Se, Br, Te or I). They are lined up by the atoms' potentials in each slab's middle, and followed to the interface along any field there. Where a metal's carriers enter r²SCAN's own bands, they are read just behind the relaxed atoms. The crystals were relaxed once beforehand in VASP's r²SCAN+rVV10, and PET-MAD ranked their faces.", "check_against_measurements": {"summary": "The barriers were compared with published measurements on 249 pairs, whatever face was measured and with a pair's two barriers related by its measured gap, and were 0.45 eV off for electrons and 0.53 for holes (root mean square), with the largest misses on wide gaps. Their differences between two substrates under one metal beat predicting none, though for electrons only narrowly without the gaps of over 5 eV, but those between two metals on one substrate didn't: they were 0.44 eV off against 0.38, though 70% of those measured at 0.2 eV or more had the right sign. The works were compared with those of 62 pairs, mostly from liquid drops on ceramics or glass and then raised by 28% (the median by which the solid metals' calculated surface energies exceed their liquids' measured surface tensions), and were 0.76 J/m² too high on average, most of all on nitrides, SiC and diamond, and their differences were worse than predicting none (1.04 against 0.54 J/m²). The dipole is unchecked. Where two metals' barriers were calculated to differ by 0.65 eV or more, the measured difference was typically a third of that, so a ranking of metals is the calculation's, and may not hold in real contacts. The 25 electron barriers that were calculated at 0.6 eV or less, with 1.5 eV or more for holes, were 0.5 eV too low on average. About a fifth of the library was added after this comparison: most of its magnets, ordered alloys and semimetals, every crystal of over 24 atoms, and those with Pr, Nd or a noble gas. Eleven electron barriers with those metals, seven of them Cr's, were then 0.77 eV off, or 0.43 without Cr on BN, which was 2.2 eV too low. Three more were stopped unfinished.", "properties": {"electron barrier": {"bar": "missed, with an error in a change of substrate of 0.63 eV, against a bar of 0.40 and 1.31 for predicting no change", "least_change_taken_as_resolved": "0.65 eV"}, "hole barrier": {"bar": "missed, with an error in a change of substrate of 0.80 eV, against a bar of 0.40 and 1.71 for predicting no change", "least_change_taken_as_resolved": "0.8 eV"}}, "failed": {"a barrier's change between two metals on one substrate": "an error of 0.44 eV, against a bar of 0.40 and 0.38 for predicting no change", "work of separation": "an error in a change of 1.04 J/m², against a bar of 0.45 and 0.54 for predicting no change"}}, "known_limit": "Against measurements of liquid metals on crystals with a gap, this method's works of separation did worse than predicting no change. They are those of ideal, clean faces, and can be many times the measured ones, above all on diamond, SiC and nitrides. Where our DFT code holds a lanthanide's 4f shell in the core, it uses pslibrary's PAW files with an added f projector. That projector was set by agreement with VASP, so a repeat in VASP isn't wholly independent. Our DFT code often warns that a k-mesh, which is shifted off Γ, lacks the crystal's symmetry. For 107 bulk crystals with that warning, the HSE06 gaps were within 0.1 eV of VASP's. Its effect on the slabs is untested.", "no_result": "In the learned potential PET-MAD the two crystals' atoms mix at once, so the search found no abrupt interface.", "run_times": ["HSE06 band edges of a bulk crystal in our DFT code (10 atoms): 13 s on 16 vCPUs (AMD EPYC).", "r²SCAN+rVV10 potentials and edges of a bulk crystal in our DFT code (10 atoms): 16 s on 16 vCPUs (Intel Xeon)."]}